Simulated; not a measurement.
{"film": "amorphous In–Ga–Zn oxide (In:Ga:Zn = 5:1:3)", "defect": "one added O", "series": "Added O atoms in amorphous In–Ga–Zn oxide (In:Ga:Zn = 5:1:3), from site to site", "method": "Plane-wave PAW DFT in our DFT code, at the one k-point (¼, ¼, ¼) and at the film's own fixed lattice. r²SCAN found the structures, with the middle of a smooth cutoff at 330 eV in the searches and then at 540 eV. HSE06, DD-PBE0 and HISS are single points at those structures, at 510 eV. DD-PBE0 has 1/ε∞ = 0.255 of exact exchange, by the film's calculated ε∞, and HISS is a double range-separated hybrid. An even number of electrons was relaxed without spin, and then tested for a lower magnetic state in r²SCAN, but in the hybrids only at a peroxide's saddles with a narrow gap. \"HSE06, relaxed\" is no single point, but has each structure converged again in HSE06. At each charge DFT relaxed starting structures about the site. Where a first round of those gave a form of the wanted sort, with an even number of electrons, a learned potential proposed more. The lowest form of that sort was taken, which needn't be the lowest in the cell. Where hops were searched, it then settled, step by step, into any lower minimum that it reaches with its charge kept, either over less than 0.2 eV or, if that minimum is no hop away, by a way no higher than its lowest hop. The film wasn't annealed about it. At −2 the added O is an oxide ion like the rest, and is taken to be the one that is left over when all O are matched to the perfect film's sites by the least movement. At 0 two O are bonded, as a peroxide. The first starts lay within about 3.5 Å of the chosen O, and were followed wherever they relaxed to. The charge −1, which has one hole within 4.2 Å of the added O, was searched from their forms. A single hole counts as trapped if two atoms have at least 0.45 of its spin in r²SCAN, by Hirshfeld's moments. r²SCAN tends to spread a hole, and to distort the film too little about it. It may find none where a hybrid would, and the hybrids' single points may bind one too weakly. That, or a missed form, would make the correlation energy U too low. So a hole was also relaxed in HSE06 directly, with the metals pushed back from one O near the defect, and the spin set there. It began from r²SCAN's lowest minimum, or from the form with no hole, and r²SCAN's starts may include its result. In \"HSE06, relaxed\", levels and comparisons between sites take the lower of the two forms, unless that hole went over 4.2 Å away. Where it's over 0.1 eV the lower, those comparisons leave out the other methods' values that involve this charge, as a film's means always do. They leave out those values in every method where HSE06's hole didn't stay at the defect, and r²SCAN's lies over 0.2 eV above one that spread or went elsewhere. A hop moves the defect by over 1.5 Å, or changes which anions are bonded to each other. It keeps its charge all the way, and in r²SCAN has a barrier back of at least 0.15 eV. Ways on which the charge leaves for a band weren't aimed at, and don't count. An oxide ion often moves by pushing on the next, so any O within 3 Å of it may make that move. But where the spare's own place moves no more than 1.5 Å, it's called a rearrangement, and isn't ranked among the ion's hops. A peroxide's paths were searched without spin, so a lower one on which its two holes part would be missed. A hop's barrier is r²SCAN's highest saddle over the start, with no zero-point energy or correction for images. Where it has several, those within 0.1 eV of that one were tested too, and some lower ones, as where its prefactor is large. So was every saddle at which a peroxide's bond is over 1.6 Å long, or shared with a third O, as the hybrids raise those. Its rate adds the waiting time over any of them that lengthens the wait by a quarter or more in some method. An untested one may still be the slowest. A rate is along that one way, and counts no time in any minimum but the start. A hop's end may fall further. A single hop may be undone, so these aren't the activation energies of diffusion. Climbing-image nudged elastic bands (NEBs) ran towards the likeliest neighbouring minima. A saddle was sought at each hump, and any that converged was relaxed down both sides, until saddles, or NEBs with no hump, joined the two ends, or a few rounds had run. The lowest hops found are given, with each sort of end in turn. Rates are from harmonic transition-state theory with quantum modes and no thermal expansion, times Skodje and Truhlar's tunnelling factor for a parabolic barrier. A prefactor is one saddle's rate divided by exp(−barrier/kT), so it includes the zero-point energy, which the barrier leaves out. Every method's rate has r²SCAN's prefactor, in which any other mode within 15 cm⁻¹ of zero counts as 15. The modes are the whole cell's, at the lower cutoff. Structures and charges are r²SCAN's. A way that was still unjoined after a few rounds of NEBs was dropped, unless those put it under every joined hop, in which case more were run. In, Ga and Zn count as bonded to O, F or N within 2.65, 2.35 and 2.5 Å, and to Cl within 0.35 more. Two anions are bonded within 2.1 Å, or 2.3 with Cl. A metal's count of O leaves out an added O₂. Its bond to O is broken or made if it passes that length by 0.15 Å on both sides.", "film's_making": "The film is modelled by 6 cubic, periodic and stoichiometric cells of 168 atoms, with no surface and no hydrogen of their own. A learned potential cooled each from a melt, at 10 K/ps from 1,900 to 700 K, at no pressure. 2 more of this film's cells were dropped for beginning to crystallise. r²SCAN relaxed the cells to zero pressure, though a cube keeps a shear stress of about 1 GPa, and aged them: it put a vacancy (neutral, and +2) or a proton at each O, or a hydride beside each metal atom, relaxed, undid that and relaxed again, and kept any form that was over 0.04 eV lower with no O–O or metal–metal bond. A wider search can still find lower ones. A sputtered or ALD film isn't made so, and its structure may differ.", "known_errors": "At 14 sites of seven such defects in two compositions, r²SCAN's search was repeated with about twice the starts and paths. Two, of F and Cl in an O's place, found lower starts and hadn't ended. Of the others' 14 lowest barriers, eight stayed within 0.05 eV, and six fell, by 3 to 23%, so a lower hop is often missed. Converged again in cells four times as large, in r²SCAN at the lower cutoff, 13 barriers moved by 0.06 eV (root mean square; 4% of their mean), and one of them by about 20%. Another, which moves 26 atoms, didn't converge there. At the same structures, 94 r²SCAN barriers, none of them O₂'s, differed in VASP by 0.05 eV (root mean square; 4% of their mean), and the oxide ion's by 9%. Against the RPA at the same structures, 131 barriers of F, Cl, N₂ and the oxide ion differed by 8% in r²SCAN, 4% in HSE06, 5% in DD-PBE0 and 14% in HISS (root mean squares, over their mean of 1.3 eV). But 31 of a peroxide were on average 5% under the RPA's in r²SCAN, and 28% over it in HSE06, 33% in DD-PBE0 and 55% in HISS. These defects' prefactors weren't tested, and nor was the harmonic approximation.", "lab_check": "We know of no measured barrier or rate that is surely this defect's, so these values are unchecked.", "cell": {"atoms": "In40 Ga8 Zn24 O96", "side_Å": 13.02, "film's_density_g/cm³": 6.31}, "site": "cell 4, site 110, an O that was chosen at random, apart from its cell's others", "charges": [{"charge": "−2", "start": {"it_is": "an oxide ion", "its_anions": [{"atom": "O", "its_metals_(and_how_many_O_each_has)": "Zn at 1.93 Å (4 O), In at 2.06 Å (6 O), In at 2.10 Å (6 O)", "Bader_charge_e": -1.28}]}, "other_charges'_lowest_forms,_with_electrons_at_the_conduction_edge": {"0": {"away_Å": 5.9, "over_this_start,_with_that_move_but_no_barrier_eV": {"r²SCAN": 1.17, "HSE06": 1.48, "DD-PBE0": 2.14, "HISS": 2.36, "HSE06, relaxed": 1.53}}, "−1": {"away_Å": 0.1, "over_this_start,_with_that_move_but_no_barrier_eV": {"r²SCAN": 0.55, "HSE06": 0.95, "DD-PBE0": 1.28, "HISS": 1.4, "HSE06, relaxed": 0.98}}}, "search": "43 relaxations at neighbouring places, 23 NEBs and 20 saddles, some of which may be the same", "hops": [{"hop": "the spare oxide ion moves on", "the_spare's_place_moves,_whichever_O_takes_it,_by_Å": 1.7, "saddles_on_the_way": 3, "film's_change": {"furthest_move": "O by 1.70 Å", "move_over_0.5_Å": "5 O and 1 Zn", "bonds_broken": "2 In–O, 1 Ga–O and 2 Zn–O", "bonds_made": "1 In–O and 3 Zn–O"}, "saddle": {"its_unstable_mode_moves_most": "Zn", "moving_O's_metals": "In at 2.17 Å (6 O), In at 2.22 Å (6 O), In at 2.25 Å (6 O), In at 2.57 Å (6 O)", "atoms_within_3.5_Å_of_the_moving_O_xyz": "O 0.00 0.00 0.00; In -0.62 -0.96 -1.85; In -1.89 0.43 1.08; In 2.16 -0.05 -0.63; Zn 0.33 -2.49 0.51; In -0.47 2.25 -1.15; O -1.13 0.92 -2.57; O -2.83 -0.60 -0.63; O 1.46 -1.17 -2.37; O -0.98 -2.77 -0.84; O 2.62 1.24 0.98; O 1.71 1.88 -1.75; O 2.22 -2.15 0.11; O -2.14 2.25 0.13; O -0.88 1.68 2.58; O -2.21 -1.41 2.04; In 1.21 2.26 2.20; O 0.57 3.35 0.39", "imaginary_wavenumber_cm⁻¹": 84}, "end": {"it_is": "an oxide ion", "its_anions": [{"atom": "O", "its_metals_(and_how_many_O_each_has)": "Zn at 1.99 Å (5 O), In at 2.03 Å (6 O), In at 2.14 Å (6 O)", "Bader_charge_e": -1.28}]}, "end_over_the_start_eV": {"r²SCAN": 0.7, "HSE06": 0.67, "DD-PBE0": 0.67, "HISS": 0.62, "HSE06, relaxed": 0.67}, "barrier_eV": {"r²SCAN": 0.96, "HSE06": 1.0, "DD-PBE0": 1.01, "HISS": 1.1, "HSE06, relaxed": 1.0}, "barrier's_range_across_methods": {"eV": 0.14, "percent_of_their_mean": 14}, "zero-point_change_eV": -0.06, "rates": {"100 °C": {"prefactor_THz": 880.0, "log10_of_the_rate_per_second": {"r²SCAN": 2.0, "HSE06": 1.4, "DD-PBE0": 1.4, "HISS": 0.1, "HSE06, relaxed": 1.4}, "range_in_decades": 1.9}, "250 °C": {"prefactor_THz": 780.0, "log10_of_the_rate_per_second": {"r²SCAN": 5.7, "HSE06": 5.2, "DD-PBE0": 5.2, "HISS": 4.3, "HSE06, relaxed": 5.3}, "range_in_decades": 1.4}, "400 °C": {"prefactor_THz": 740.0, "log10_of_the_rate_per_second": {"r²SCAN": 7.7, "HSE06": 7.4, "DD-PBE0": 7.3, "HISS": 6.6, "HSE06, relaxed": 7.4}, "range_in_decades": 1.1}}}, {"hop": "the spare oxide ion moves on", "the_spare's_place_moves,_whichever_O_takes_it,_by_Å": 3.97, "saddles_on_the_way": 3, "film's_change": {"furthest_move": "O by 1.85 Å", "move_over_0.5_Å": "11 O, 2 In and 1 Zn", "bonds_broken": "8 In–O and 4 Zn–O", "bonds_made": "5 In–O and 4 Zn–O"}, "saddle": {"its_unstable_mode_moves_most": "O", "moving_O's_metals": "Ga at 2.00 Å (5 O), In at 2.16 Å (6 O), In at 2.28 Å (6 O), Zn at 2.29 Å (5 O), In at 2.58 Å (7 O)", "atoms_within_3.5_Å_of_the_moving_O_xyz": "O 0.00 0.00 0.00; Ga 0.45 -1.84 -0.64; In -0.46 1.79 1.11; In 2.12 0.22 0.80; Zn -1.57 0.30 -1.64; O -1.17 -1.66 -1.47; O -0.22 -2.24 1.17; In -2.15 -1.26 0.67; O -1.07 2.11 -1.04; O 2.19 -1.22 -0.86; O 0.61 0.69 2.56; O 1.62 2.22 0.21; Zn 0.88 2.11 -1.64; O -2.26 0.76 1.91; Zn 0.58 -1.29 2.99; O -3.38 0.06 -0.65", "imaginary_wavenumber_cm⁻¹": 50}, "end": {"it_is": "an oxide ion", "its_anions": [{"atom": "O", "its_metals_(and_how_many_O_each_has)": "Zn at 1.94 Å (5 O), Ga at 2.01 Å (5 O), In at 2.12 Å (6 O), In at 2.21 Å (6 O)", "Bader_charge_e": -1.3}]}, "end_over_the_start_eV": {"r²SCAN": 0.7, "HSE06": 0.69, "DD-PBE0": 0.7, "HISS": 0.68, "HSE06, relaxed": 0.69}, "barrier_eV": {"r²SCAN": 1.06, "HSE06": 1.22, "DD-PBE0": 1.23, "HISS": 1.45, "HSE06, relaxed": 1.22}, "barrier's_range_across_methods": {"eV": 0.38, "percent_of_their_mean": 31}, "zero-point_change_eV": -0.09, "other_saddles_that_slow_it": [{"over_r²SCAN's_highest_eV": {"r²SCAN": -0.13, "HSE06": -0.11, "DD-PBE0": -0.11, "HISS": -0.1}, "imaginary_wavenumber_cm⁻¹": 82, "zero-point_change_eV": -0.09, "prefactor_THz": {"100 °C": 210.0, "250 °C": 150.0, "400 °C": 130.0}}], "rates": {"100 °C": {"prefactor_THz": 620.0, "log10_of_the_rate_per_second": {"r²SCAN": 0.4, "HSE06": -1.7, "DD-PBE0": -1.9, "HISS": -4.8, "HSE06, relaxed": -1.8}, "range_in_decades": 5.2}, "250 °C": {"prefactor_THz": 460.0, "log10_of_the_rate_per_second": {"r²SCAN": 4.3, "HSE06": 2.8, "DD-PBE0": 2.7, "HISS": 0.6, "HSE06, relaxed": 2.8}, "range_in_decades": 3.8}, "400 °C": {"prefactor_THz": 400.0, "log10_of_the_rate_per_second": {"r²SCAN": 6.5, "HSE06": 5.3, "DD-PBE0": 5.2, "HISS": 3.6, "HSE06, relaxed": 5.3}, "range_in_decades": 3.0}}, "notes": ["Its rates count the other saddle given too, while the barrier and the prefactor beside them are those of r²SCAN's highest alone. A height over it is from single points at both saddles, as the search left them, with spin tested only at a narrow gap. Relaxed HSE06 takes HSE06's.", "Much of the cell rearranges on the way, so its barrier and prefactor may depend strongly on the cell's size."]}], "barriers_of_the_other_hops_that_were_found,_in_r²SCAN_at_the_lower_cutoff_eV": [1.11, 1.36], "notes": ["While its hops were searched, it settled 0.08 eV under the first search's lowest form, in r²SCAN, and they start from there.", "In r²SCAN, HSE06 and relaxed HSE06, another charge's lowest form lies under the top of every hop that was found, so it may sooner change its charge. Doing so in place may take more."]}, {"charge": "0", "start": {"it_is": "a peroxide ion", "bonds": ["O–O at 1.479 Å"], "its_anions": [{"atom": "O", "its_metals_(and_how_many_O_each_has)": "Zn at 2.03 Å (4 O), In at 2.18 Å (6 O), In at 2.65 Å (6 O)", "Bader_charge_e": -0.71}, {"atom": "O", "its_metals_(and_how_many_O_each_has)": "In at 2.10 Å (6 O), In at 2.16 Å (5 O)", "Bader_charge_e": -0.72}]}, "other_charges'_lowest_forms,_with_electrons_at_the_conduction_edge": {"−1": {"away_Å": 5.8, "over_this_start,_with_that_move_but_no_barrier_eV": {"r²SCAN": -0.62, "HSE06": -0.53, "DD-PBE0": -0.86, "HISS": -0.96, "HSE06, relaxed": -0.55}}, "−2": {"away_Å": 5.9, "over_this_start,_with_that_move_but_no_barrier_eV": {"r²SCAN": -1.17, "HSE06": -1.48, "DD-PBE0": -2.14, "HISS": -2.36, "HSE06, relaxed": -1.53}}}, "search": "36 relaxations at neighbouring places, 13 NEBs and 14 saddles, some of which may be the same", "hops": [{"hop": "the O–O bond passes to another pair of O", "saddles_on_the_way": 2, "film's_change": {"furthest_move": "O by 1.71 Å", "move_over_0.5_Å": "4 O, 2 Zn and 2 In", "bonds_broken": "3 In–O and 2 Zn–O", "bonds_made": "3 In–O and 3 Zn–O"}, "saddle": {"its_unstable_mode_moves_most": "O", "bonds": ["O–O at 1.814 Å"], "its_anions": [{"atom": "O", "its_metals_(and_how_many_O_each_has)": "Zn at 2.08 Å (4 O), In at 2.18 Å (6 O), In at 2.27 Å (6 O), In at 2.62 Å (6 O)", "Bader_charge_e": -0.95}, {"atom": "O", "its_metals_(and_how_many_O_each_has)": "In at 2.13 Å (6 O), In at 2.22 Å (6 O), In at 2.62 Å (6 O)", "Bader_charge_e": -0.7}], "moving_O's_metals": "In at 2.13 Å (6 O), In at 2.22 Å (6 O), In at 2.62 Å (6 O)", "atoms_within_3.5_Å_of_the_moving_O_xyz": "O 0.00 0.00 0.00; O 0.87 -1.13 -1.12; In 1.85 1.07 -0.08; O -1.26 1.39 1.08; In -1.30 -1.65 -0.73; In -1.06 -0.42 2.36; O -2.23 -1.55 1.11; O -1.69 -0.42 -2.39; O 1.41 1.60 -2.06; In 0.46 -0.20 -3.05; O 2.88 -0.19 1.17; O 0.29 0.76 3.27; Zn -1.82 2.91 0.05; O 1.77 2.55 1.46; O 0.37 -2.09 2.70; Zn 2.24 -1.83 1.94", "imaginary_wavenumber_cm⁻¹": 282}, "end": {"it_is": "a peroxide ion", "bonds": ["O–O at 1.486 Å"], "its_anions": [{"atom": "O", "its_metals_(and_how_many_O_each_has)": "Zn at 2.02 Å (4 O), In at 2.24 Å (6 O), In at 2.54 Å (6 O)", "Bader_charge_e": -0.72}, {"atom": "O", "its_metals_(and_how_many_O_each_has)": "In at 2.18 Å (6 O), In at 2.36 Å (6 O), In at 2.44 Å (6 O)", "Bader_charge_e": -0.73}]}, "end_over_the_start_eV": {"r²SCAN": -0.3, "HSE06": -0.31, "DD-PBE0": -0.31, "HISS": -0.32, "HSE06, relaxed": -0.31}, "barrier_eV": {"r²SCAN": 1.02, "HSE06": 1.4, "DD-PBE0": 1.43, "HISS": 1.67, "HSE06, relaxed": 1.42}, "barrier's_range_across_methods": {"eV": 0.65, "percent_of_their_mean": 47}, "zero-point_change_eV": -0.05, "rates": {"100 °C": {"prefactor_THz": 100.0, "log10_of_the_rate_per_second": {"r²SCAN": 0.2, "HSE06": -4.9, "DD-PBE0": -5.2, "HISS": -8.6, "HSE06, relaxed": -5.2}, "range_in_decades": 8.7}, "250 °C": {"prefactor_THz": 83.0, "log10_of_the_rate_per_second": {"r²SCAN": 4.0, "HSE06": 0.4, "DD-PBE0": 0.2, "HISS": -2.2, "HSE06, relaxed": 0.2}, "range_in_decades": 6.2}, "400 °C": {"prefactor_THz": 76.0, "log10_of_the_rate_per_second": {"r²SCAN": 6.2, "HSE06": 3.4, "DD-PBE0": 3.2, "HISS": 1.4, "HSE06, relaxed": 3.2}, "range_in_decades": 4.8}}}], "barriers_of_the_other_hops_that_were_found,_in_r²SCAN_at_the_lower_cutoff_eV": [1.18, 1.19, 1.36, 1.72, 2.13, 2.3], "notes": ["r²SCAN's search also met a minimum 0.30 eV under the start, with the defect 3.0 Å away and 9 of the atoms moved by over 0.5 Å.", "In r²SCAN, HSE06, DD-PBE0, HISS and relaxed HSE06, another charge's lowest form lies under the top of every hop that was found, so it may sooner change its charge in a film that has free electrons. Doing so in place may take more."]}], "note_on_the_runs": "A run of rough relaxations has up to four, with the time of all and the steps of the longest.", "run_times": ["rough r²SCAN relaxations of a search, in our DFT code, 21 runs (169 atoms): 304 to 1,364 s each on 4 vCPUs (AMD EPYC, Intel Xeon).", "rough r²SCAN bands, with their saddles and descents, in our DFT code, 36 runs (169 atoms): 140 to 7,921 s each on 4 vCPUs (AMD EPYC, Intel Xeon).", "r²SCAN saddle search and single point, in our DFT code, 3 runs (169 atoms): 371 to 522 s each on 8 vCPUs (Intel Xeon).", "single points in HSE06, DD-PBE0, HISS, with the search for lower states, in our DFT code, 6 runs (169 atoms): 38 to 78 s each on one H100.", "HSE06 saddle search and single point, in our DFT code, 3 runs (169 atoms): 30 to 37 s each on one H100.", "r²SCAN relaxation and single point, in our DFT code, 3 runs (169 atoms): 165 to 220 s each on 8 vCPUs (AMD EPYC).", "HSE06 relaxation and single point, in our DFT code, 3 runs (169 atoms): 24 to 33 s each on one H100.", "the whole cell's rough r²SCAN force constants, by finite differences, in our DFT code, 7 runs (169 atoms): 183 to 228 s each on one H100.", "single points in r²SCAN, HSE06, DD-PBE0, HISS, with the search for lower states, in our DFT code, 4 runs (169 atoms): 42 to 51 s each on one H100."]}